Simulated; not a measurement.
{"what": "One Ar atom of 50 eV hits amorphous SiO₂ with 1.4 free OH per nm², at 30° from the normal, as an ion from a plasma would", "aimed_at": "point 1 of an evenly scattered sequence, travelling at 198° from the x axis", "series": "Other records change one of the energy, the projectile, the angle, the aim and the surface.", "method": "Born–Oppenheimer dynamics on r²SCAN forces from plane-wave PAW DFT in VASP, at a cutoff of 400 eV, with the PAW files O_GW_new, Si_GW, H_GW and Ar_GW, the Γ point, Gaussian smearing of 0.08 eV and no dipole correction. Our script moved the atoms by velocity Verlet, with a varying time step. The slab was relaxed in r²SCAN, to forces of 0.12 eV/Å, and starts at rest, with no thermal or zero-point motion. The Ar arrives as a neutral atom with 50 eV far from the surface, and stands for an ion that has been neutralised on its way in. The atoms at the slab's back are on weak springs, with friction and a mass of at least 16 daltons, so that they take up the shock as a deep solid would. Atoms over 6.8 Å to the side of the first contact have a weaker friction, which takes up what would have spread sideways, unless the projectile has touched them or they're off their sites. Spin-polarised states are tried as atoms come loose. They're also tried every 70 steps while a bond is broken. If a trial's state is lower, and the atom or group that gains the moment is loose, that gets the difference back as motion, having been pulled back by too high a state. Otherwise the difference is lost. Whatever comes clear of the slab is taken out of the cell, and its energy is corrected for the rest of its way by calculating it and the slab apart. The run ends 60 fs after the last atom had 1 eV or was on its way out, or at a limit of time or steps. It goes on for up to 510 fs after the hardest collision while a halogen, or a projectile heavier than He, is driven in and most of the energy is potential, since it may then rebound. If a bond has changed, an atom other than H is over 2 Å from its place, or the slab has gained or lost an atom, it's then relaxed with its back held, which is a sudden quench.", "surface": "The slab was cut from a glass that the learned potential PET-MAD-S 1.6 quenched from the melt, and that r²SCAN+rVV10 relaxed to zero stress. Its lower part is held, and the cut bonds there are capped with H or OH. That potential chose which silanols to condense, and annealed the top, and r²SCAN+rVV10 then chose among several forms. This is one patch of 1.5 nm² of one glass, whose sites differ from each other and from other patches'. It has strained small rings, and hollows about 5 Å deep. Its two silanols are a vicinal pair, with no hydrogen bond. One top Si is strongly flattened, and may be unusually reactive. For this impact it was repeated sideways, to 2 times the area. The cell is Si₅₈O₁₁₆H₁₆, over 290 Å², and 10.0 Å thick. Here only 38 atoms count as its back, and the rest are free.", "known_errors": "This is one trajectory, and no yield or mean. The first collision changes smoothly with the aim and the energy, but what leaves and what damage stays can change wholly with a shift of a few tenths of an Å, as a real surface's vibrations would bring. The surface is undamaged, where one under a plasma is soon disordered. The electrons stay in their ground state, so an ion's neutralisation energy and any heating of the electrons are left out. Along the part of its path that lies no more than 1 Å outside the slab, Lindhard and Scharff's formula puts the projectile's loss to them at 4.1 eV (8% of its energy), which is only a rough guide for so slow an atom, and ignores the slab's gap, which should lessen it. The usual cells' sizes and frictions were tested with the learned potential NEP89 and a ZBL repulsion, on 780 impacts of Ar at 25 to 75 eV on 13 surfaces, against cells of about 800 to 1,500 atoms, which for the amorphous ones were wider but no deeper. The projectile's fate was the same in 97%, and the energy that it kept differed by a mean 0.4% of the impact's. Where either cell lost an atom off its top, both lost as many in about 70%. The counts of broken bonds differed by 28% of their mean. This sort of impact hasn't been checked against measurements.", "depths": "Depths count down from the host's top, which is the highest atom of its own elements in the slab at rest, outside any loose molecule, and are negative above that. Bonds are judged by distance.", "first_atoms_near_the_line_of_flight_in_r²SCAN": [{"atom": "O", "depth_Å": 0.64, "off_the_line_by_Å": 1.65, "bonded_to": "2 Si", "its_shortest_bond_Å": 1.64, "Bader_charge_e": -1.59}, {"atom": "Si", "depth_Å": 1.21, "off_the_line_by_Å": 1.9, "bonded_to": "4 O", "its_shortest_bond_Å": 1.63, "Bader_charge_e": 3.21}, {"atom": "O", "depth_Å": 6.02, "off_the_line_by_Å": 1.56, "bonded_to": "2 Si", "its_shortest_bond_Å": 1.61, "Bader_charge_e": -1.62}, {"atom": "O", "depth_Å": 5.77, "off_the_line_by_Å": 1.51, "bonded_to": "2 Si", "its_shortest_bond_Å": 1.64, "Bader_charge_e": -1.62}], "outcome_in_r²SCAN": "The Ar is reflected, and keeps 1.62 eV (3.2% of its energy). Nothing else leaves within 416 fs. Once relaxed, atoms of the slab that have moved by over 1 Å: 1 Si, 2 O and 3 H (the deepest began 4.2 Å beneath the host's top), of which 1 took a like atom's place. The furthest move is 2.51 Å. Bonds between its remaining atoms that are broken: 2 Si–O. New ones: 2 Si–O (1.61 to 1.85 Å).", "the_trajectory_in_r²SCAN": {"fs": 416, "steps": 304, "the_projectile's_greatest_depth_Å": 5.39, "its_closest_approaches_Å": {"H": 2.9, "O": 1.7, "Si": 1.48}, "what_came_clear": [{"what": "Ar", "through": "the top", "clear_after_fs": 356, "kinetic_energy_far_away_eV": 1.62, "degrees_from_the_normal": 29, "turned_by_degrees": 121, "cost_of_the_rest_of_its_way_when_taken_out_eV": 0.04}], "greatest_kinetic_energy_of_one_of_the_slab's_atoms_eV": {"O": {"in_the_trajectory": 5.62, "from_a_head-on_collision_of_two_free_atoms": 40.84}, "Si": {"in_the_trajectory": 7.12, "from_a_head-on_collision_of_two_free_atoms": 48.48}, "H": {"in_the_trajectory": 0.2, "from_a_head-on_collision_of_two_free_atoms": 4.8, "note": "This leaves out the H atoms at the slab's back, which were given a mass of 16 daltons."}}, "where_the_energy_is_at_the_end_eV": {"the_motion_of_all_that_left": 1.62, "the_motion_of_all_that_stayed": 9.32, "potential_energy": 14.09, "taken_up_by_friction": 25.79, "lost_by_the_total's_error": -0.83}, "some_steps": {"columns": ["fs", "the projectile's depth, Å", "its kinetic energy, eV", "its nearest atom, Å", "the slab's kinetic energy, eV", "the potential energy, eV"], "rows": [[0.8, -2.71, 50.02, "O 3.35", 0.0, -0.02], [5.0, -2.15, 49.91, "O 2.80", 0.0, 0.09], [9.2, -1.58, 49.21, "O 2.32", 0.01, 0.77], [13.5, -1.03, 46.93, "O 1.97", 0.24, 2.82], [17.8, -0.49, 44.55, "O 1.91", 1.45, 4.01], [22.3, 0.01, 44.17, "Si 2.11", 2.62, 3.21], [26.7, 0.49, 43.92, "O 2.15", 2.8, 3.28], [31.2, 0.97, 44.03, "O 2.21", 2.67, 3.32], [53.6, 3.3, 34.54, "O 1.74", 3.52, 11.98], [60.5, 3.93, 15.51, "Si 1.48", 12.25, 22.37], [96.5, 5.37, 1.05, "O 2.14", 17.84, 29.57], [240.5, 2.36, 1.73, "H 3.16", 14.17, 20.24], [348.5, -0.35, 1.66, "H 3.54", 12.24, 15.02], [389.0, null, null, null, 9.71, 15.03]]}}, "the_hardest_collision": {"about": "The step with the greatest force on the projectile, before anything had left. Its potential energy counts from the slab at rest and the projectile far away, and is a single point in each method on r²SCAN's structures.", "fs": 60.5, "depth_Å": 3.93, "nearest_atom": "Si", "distance_Å": 1.48, "r²SCAN_force_eV_per_Å": 51.2, "the_projectile's_kinetic_energy_eV": 15.51, "potential_energy_eV": {"r²SCAN": 22.39, "r²SCAN+rVV10": 22.18, "PBEsol": 21.58, "RPBE": 23.48}, "the_methods'_spread": "1.90 eV, which is 4% of the impact's energy"}, "afterwards": {"about": "The slab was relaxed in r²SCAN to forces of 0.05 eV/Å, which can leave a few tenths of an eV of strain. The lasting energy is that of this slab, and of each atom or group that was taken out, relaxed and at rest, over the untouched slab's and the free projectile's. The other methods' are single points on r²SCAN's structures. Each atom's places are those of its periodic image that began nearest the first contact, which needn't be the one that was pushed.", "lasting_energy_eV (negative is downhill)": {"r²SCAN": 4.81, "r²SCAN+rVV10": 4.77, "PBEsol": 4.58, "RPBE": 4.57}, "methods_on_its_sign": "they agree", "starting_places_with_no_like_atom_within_1_Å": "1 Si, 1 O and 3 H", "the_furthest_moves_of_over_1_Å": ["O from -7.76 -1.02 -4.16 to -7.90 1.37 -4.94", "O from -5.45 -2.17 -3.60 to -7.69 -1.20 -4.04", "H from -7.87 0.26 0.15 to -6.59 0.75 -1.29", "Si from -6.14 -0.81 -4.22 to -6.94 0.12 -4.67", "H from 4.17 0.26 0.15 to 5.31 0.91 0.12", "H from -0.20 3.49 -0.50 to -1.16 2.63 -0.41"]}, "starting_structure": {"about": "36 atoms at and beneath the first contact, relaxed in r²SCAN. All places are in Cartesian Å, with x and y from the aim, and z from the host's top. The line of flight crosses x = y = 0 at z = 2.08.", "cell": [[11.864, 12.041, 0.0], [-12.232, 12.041, 0.0], [0.0, 0.0, 24.0]], "r²SCAN_gap_on_these_k-points_eV": 5.86, "atoms": ["H 4.17 0.26 0.15", "O 4.64 1.09 0.00", "O -0.26 2.53 -0.36", "H -0.20 3.49 -0.50", "O 0.34 0.05 -0.64", "O 1.33 -2.35 -0.69", "O 2.31 2.00 -0.81", "Si 3.93 2.18 -0.97", "O -1.27 -2.51 -0.99", "O -2.42 -5.01 -1.08", "Si 0.76 1.56 -1.16", "Si 0.03 -1.46 -1.21", "O 2.95 -4.78 -1.60", "O 0.35 -4.40 -1.65", "Si 1.81 -3.58 -1.69", "Si -1.27 -4.01 -1.71", "O 4.24 1.94 -2.58", "O 2.66 -2.59 -2.70", "O -0.20 -1.15 -2.79", "O 0.59 1.72 -2.79", "O -1.62 -4.15 -3.35", "O -1.20 3.53 -3.41", "Si 0.19 2.83 -3.90", "Si -2.58 4.18 -3.97", "O 1.39 3.92 -3.98", "Si 2.94 -1.91 -4.14", "O 4.29 -1.02 -4.16", "O 0.57 -3.23 -4.20", "Si 0.23 -1.64 -4.25", "Si -0.39 -4.51 -4.36", "O -3.61 2.99 -4.38", "O 1.67 -0.95 -4.55", "O -0.95 -1.48 -5.32", "O -0.01 2.28 -5.41", "O -3.10 -0.32 -6.02", "Si -2.17 -1.59 -6.37"]}, "run_times": ["r²SCAN relaxation in VASP, 2 runs (190 atoms): 3,736 to 6,048 s each on 32 vCPUs (Intel Xeon).", "single points of a free atom or molecule in VASP, in several spin states (r²SCAN) (1 atoms): 32 s on 16 vCPUs (AMD EPYC).", "a leg of a r²SCAN trajectory in VASP, 7 runs (191 atoms): 5,426 to 7,880 s each on 32 vCPUs (AMD EPYC, Intel Xeon).", "r²SCAN relaxation in VASP, after an impact (190 atoms): 6,620 s on 32 vCPUs (AMD EPYC).", "single points in VASP (r²SCAN, r²SCAN+rVV10, PBEsol, RPBE), 3 runs (190 to 191 atoms): 451 to 843 s each on 32 vCPUs (AMD EPYC).", "single points of a free atom or molecule in VASP, in several spin states (r²SCAN, r²SCAN+rVV10, PBEsol, RPBE) (1 atoms): 54 s on 16 vCPUs (AMD EPYC).", "r²SCAN single point in VASP, with Bader's charges by critic2 (190 atoms): 335 s on 32 vCPUs (AMD EPYC)."]}